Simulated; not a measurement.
{"formula": "BaRh6Ge3Si", "space_group": "P-6m2", "property": "Bader charges", "method": {"name": "r²SCAN, with Bader's analysis of the density", "program": "our DFT code", "known_error": "In our tests on over 100 crystals, our DFT code's and VASP's mean charges of an element differed by 0.01 e in the median, and by about 0.3 e at most, in perchlorates, where our DFT code's match a calculation with all the electrons."}, "notes": ["A Bader charge is not an oxidation state: in a salt it's usually smaller, and in an alloy it also counts how the atoms share the space.", "Our own script averages the atoms' charges, and gives any maximum of the density on a bond between two like atoms of a non-metal or metalloid to those atoms.", "Electrons between the atoms, as in an electride, count as an atom's unless the density has a maximum there."], "structure": {"cell": {"a": 7.218, "c": 3.857}, "sites": [["Ba", "1a", 0, 0, 0], ["Rh", "3j", 0.5305, 0.4695, 0], ["Rh", "3k", 0.2065, 0.7935, 0.5], ["Ge", "3k", 0.7971, 0.2029, 0.5], ["Si", "1c", "1/3", "2/3", 0]], "relaxed_in": "r²SCAN", "starting_structure": "a guess, made by putting other elements into another crystal's structure, and relaxing or resizing it with learned potentials"}, "values": {"mean_charges_e": {"Ba": 1.18, "Rh": -0.44, "Ge": 0.2, "Si": 0.89}, "mean_basin_volumes_Å3": {"Ba": 21.4, "Rh": 16.7, "Ge": 14.2, "Si": 9.7}}, "ground_state": {"method": "r²SCAN", "program": "our DFT code", "energy_above_hull_meV_per_atom": 0, "magnetic_order": "none"}, "run_times": {"this_property": ["Our DFT code, r²SCAN single point with Bader charges (11 atoms, 637 k-points): 58 s on 4 vCPUs (AMD EPYC)."]}}